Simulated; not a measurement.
{"formula": "Y2GeO4(CO3)", "space_group": "P-1", "property": "orbital make-up of the electronic states", "method": {"name": "r²SCAN, with Löwdin's projections of the states", "program": "our DFT code", "known_error": "In our tests on 61 crystals, our DFT code and VASP agreed within 0.05 eV on a centre and 1 point on a share nine times in ten, but another choice of orbitals often changes a share by 10 to 60% of itself, and typically moves a centre by 0.1 eV, or by 0.3 for an early metal's d and 0.7 for a metal's p."}, "notes": ["Our DFT code projects the states on free atoms' orbitals, made orthogonal by Löwdin's method, and our own script averages over energy, so counts and shares are approximate.", "A shell's centre is the mean energy of the middle 80% of its filled states, over all its element's atoms, and its marks are the means around their 10% and 90% points. Its count includes its share of the bonds, so a formally empty shell has one too.", "What a shell has below the lowest energy that is counted, as in the 2s bands of N, O and F, is left out, so its count can be short.", "Energies are from the valence-band top, and states are counted down to −12 eV, or −17 for Ge 4s. A shell may have gaps between its marks, so its centre is a mean and needn't be a level. Weight in a distant band can pull a mark far out, and the centre too.", "The shares of the highest filled and the lowest empty state are means over any states that are degenerate with them. Those within 0.3 eV can differ, since a flatter band nearby can outweigh that state.", "The d shell of Y is wide enough to take in part of the neighbours' states, so its weight in the filled states can be too high.", "The remaining notes are on the crystal's structure and ground state.", "The gap in r²SCAN is typically 20 to 30% too narrow, by our tests."], "caution": "Some of these results are doubtful; see the notes after them.", "values": {"filled_shells": {"Y 4d": {"electrons_per_atom": 1.1, "centre_eV": -3.3, "lower_mark_eV": -6.8, "upper_mark_eV": -1.4}, "Ge 4s": {"electrons_per_atom": 0.5, "centre_eV": -6.96, "lower_mark_eV": -7.3, "upper_mark_eV": -6.0}, "Ge 4p": {"electrons_per_atom": 1.0, "centre_eV": -4.17, "lower_mark_eV": -4.8, "upper_mark_eV": -3.1}, "C 2p": {"electrons_per_atom": 1.4, "centre_eV": -6.02, "lower_mark_eV": -6.6, "upper_mark_eV": -4.8}, "O 2p": {"electrons_per_atom": 4.9, "centre_eV": -2.71, "lower_mark_eV": -6.5, "upper_mark_eV": -0.8}}, "shares_within_0.3_eV_of_the_valence_band_top_percent": {"O 2p": 96, "Y 4d": 3, "the rest": 1}, "shares_within_0.3_eV_of_the_conduction_band_bottom_percent": {"Y 4d": 21, "Ge 4s": 18, "O 2p": 12, "Ge 4p": 2, "C 2p": 1, "the rest": 45}, "shares_of_the_highest_filled_state_percent": {"O 2p": 97, "Y 4d": 1, "the rest": 1}, "shares_of_the_lowest_empty_state_percent": {"Ge 4s": 16, "O 2p": 11, "Y 4d": 9, "Ge 4p": 1, "the rest": 63}}, "structure": {"cell": {"a": 6.566, "b": 6.703, "c": 6.729, "alpha": 96.78, "beta": 116, "gamma": 92.9}, "sites": [["Y", "2i", 0.2474, 0.3273, 0.3186], ["Y", "2i", 0.2508, 0.0862, 0.8001], ["Ge", "2i", 0.2368, 0.8376, 0.2547], ["C", "2i", 0.3041, 0.5878, 0.7693], ["O", "2i", 0.039, 0.2477, 0.9514], ["O", "2i", 0.1578, 0.712, 0.7543], ["O", "2i", 0.163, 0.0242, 0.4166], ["O", "2i", 0.234, 0.402, 0.669], ["O", "2i", 0.3744, 0.6569, 0.4118], ["O", "2i", 0.3974, 0.9769, 0.1586], ["O", "2i", 0.4821, 0.354, 0.1228]], "relaxed_in": "r²SCAN", "starting_structure": "a guess, made by putting other elements into another crystal's structure, and relaxing or resizing it with learned potentials"}, "ground_state": {"method": "r²SCAN", "program": "our DFT code", "energy_above_hull_meV_per_atom": 0, "magnetic_order": "none"}, "notes_on_the_results": {"notes": ["The rest of the states lies in shells that aren't named, such as most elements' outer s, or in no orbital, as between the atoms. At the conduction-band bottom it is so large that the named shells are a poor description. Most metals' empty p shells aren't projected on, so their neighbours' counts and shares take in part of that weight."]}, "run_times": {"this_property": ["Our DFT code, r²SCAN single point with density of states (22 atoms, 100 k-points, 900-point k-mesh for the density of states): 89 s on 16 vCPUs (AMD EPYC)."]}}